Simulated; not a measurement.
{"material": "R-3 BaSnF₆(10-10) on Pbca ZnAs(100)", "family": "junctions of semiconductors and insulators", "design": {"substrate": "ZnAs", "film": "BaSnF6", "fit": 1}, "method": "One abrupt interface between two stoichiometric slabs in vacuum, at 0 K, with the film strained to the substrate. Indices are on the axes of each space group's standard setting. Each crystal was relaxed beforehand in r²SCAN+rVV10 in VASP. The learned potential PET-MAD ranked its faces and endings, and with D3 chose the arrangement, and but for magnetic metals and some other magnets set the film's thinning and inner displacements and each slab's far face, which DFT holds as they are. r²SCAN+rVV10 in our DFT code (PAW, 480 eV, dipole correction) relaxed up to 6 Å on each side of the interface, and the same atoms of each slab alone, for up to three pairs of endings. The values are those of the pair with the highest work of separation less the cost of its two cuts, which is the potential's less what the bare slabs gain in DFT. Band edges are those of the unstrained bulk crystals in HSE06, plus any spin–orbit shift, lined up by the atoms' potentials in each slab's middle, and followed to the interface along any field there. The spin–orbit shifts of ZnAs and BaSnF₆ are from r²SCAN in VASP.", "check_against_measurements": {"summary": "The valence offsets were compared with published measurements on 103 pairs, whatever face was measured, and the conduction offsets on 40, many of them derived from measured gaps. They were 0.91 and 0.93 eV off (root mean square). Half of the valence offsets were within 0.38 eV, but 19 missed by over 1 eV, and the worst by 3.9 eV. Sorted afterwards, those with a face that is said to be made neutral by a partly filled plane, or with a warning of a field, did no better than predicting no change, and those with a gap of over 6 eV were about 1.2 eV off. The work and the dipole are unchecked. About a fifth of the library was added after this comparison: most of its magnets, ordered alloys and semimetals, every crystal of over 24 atoms, and those with Pr, Nd or a noble gas.", "properties": {"valence offset": {"bar": "missed, with a mean error in a change of 0.92 eV, against a bar of 0.35 and 1.76 for predicting no change", "least_change_taken_as_resolved": "0.95 eV"}, "conduction offset": {"bar": "missed, with a mean error in a change of 0.70 eV, against a bar of 0.35 and 1.42 for predicting no change", "least_change_taken_as_resolved": "0.95 eV"}}}, "warnings": ["Nothing tests how far the two crystals would react in time, or whether this interface could be grown. Other faces, endings or oxygen contents can give very different values."], "caution": "Some of these results are doubtful; see the notes after them.", "substrate": {"formula": "ZnAs", "space_group": "Pbca", "lattice_lengths_A": [5.661, 7.215, 7.531], "face": "(100)", "cells_in_the_ending": 1, "outer_planes_before_relaxing": "As₂, Zn₂ at 0.6 Å, Zn₂ at 1.0 Å, As₂ at 1.6 Å", "on_the_relaxed_bare_face": "each element's outermost atom lies at a depth of 0.0 Å for As and 1.1 Å for Zn", "hse06_gap_eV": 0.91, "r2scan_rvv10_gap_without_spin_orbit_coupling_eV": 0.78, "spin_orbit_coupling_included": true, "bare_ionisation_energy_eV": 5.19, "bare_electron_affinity_eV": 4.28}, "film": {"formula": "BaSnF6", "space_group": "R-3", "lattice_lengths_A": [7.32, 7.32, 7.318], "face": "(10-10)", "cells_in_the_ending": 1, "outer_planes_before_relaxing": "F, F at 0.4 Å, F at 1.1 Å, BaSn at 1.5 Å (the cut goes through a plane of F₂, and leaves it partly filled, with F)", "on_the_relaxed_bare_face": "each element's outermost atom lies at a depth of 0.0 Å for F, 1.4 Å for Sn and 1.6 Å for Ba", "note": "The lattice lengths are the unstrained crystal's, and the bare levels the strained film's.", "hse06_gap_eV": 7.75, "r2scan_rvv10_gap_without_spin_orbit_coupling_eV": 6.27, "spin_orbit_coupling_included": true, "bare_ionisation_energy_eV": 11.19, "bare_electron_affinity_eV": 3.44}, "fit": "1 cell of BaSnF₆(10-10) on 1 of ZnAs(100), with [0001] along [010], in 54.3 Å² and 136 atoms; the film is strained by +2.9% and −1.4% in the plane and −0.2% along its normal", "values": {"valence_offset_eV": -6.57, "conduction_offset_eV": 0.27, "work_of_separation_J_per_m2": 0.29, "shortest_distance_across_A": 2.35, "interface_dipole_eV": -0.57, "alignment": "straddling (type I), with the lower conduction edge in ZnAs and the higher valence edge in ZnAs"}, "standard_errors": {}, "definitions": {"valence_offset_eV": "The film's valence edge less the substrate's.", "conduction_offset_eV": "The film's conduction edge less the substrate's.", "work_of_separation_J_per_m2": "The energy to part the interface into two relaxed slabs, with the film still strained.", "shortest_distance_across_A": "The shortest distance between an atom of the substrate and one of the film.", "interface_dipole_eV": "How far joining raises the film's levels against the substrate's, from where a common vacuum level puts them."}, "search": ["the learned potential PET-MAD, with D3's dispersion, relaxed 32 placings, and has a work of separation of 0.41 J/m² for this one", "ZnAs ends, before relaxing and in one cell of its face, in As₂, Zn₂ at 0.6 Å, Zn₂ at 1.0 Å, As₂ at 1.6 Å", "BaSnF₆ ends, before relaxing and in one cell of its face, in F, F at 0.4 Å, F at 1.1 Å, BaSn at 1.5 Å (the cut goes through a plane of F₂, and leaves it partly filled, with F)"], "other_endings": [], "bonding": "shortest distance across 2.35 Å (F–Zn, the film's atom first); contacts within 1.17 times their covalent radii and 0.7 Å of both atoms' shortest: Ba–As 1.8 per nm² at 3.27 Å", "structure": {"cell_A": [[7.215, 0.0, 0.0], [0.0, 7.531, 0.0], [0.0, 0.0, 56.0]], "symbols": "As As Zn Zn Zn Zn As As As As Zn Zn Zn Zn As As As As Zn Zn Zn Zn As As As As Zn Zn Zn Zn As As As As Zn Zn Zn Zn As As As As Zn Zn Zn Zn As As As As Zn Zn Zn Zn As As As As Zn Zn Zn Zn As As F F F Ba Sn F F F F F F Ba Sn F F F F F F Ba Sn F F F F F F Ba Sn F F F F F F Ba Sn F F F F F F Ba Sn F F F F F F Ba Sn F F F F F F Ba Sn F F F F F F Ba Sn F F F", "substrate_atoms": 64, "positions_from_the_learned_potential_A": [[4.18, 4.56, 6.5], [6.65, 0.8, 6.51], [0.92, 2.31, 7.6], [2.69, 6.08, 7.6], [6.12, 4.93, 7.91], [4.72, 1.16, 7.92], [3.15, 3.08, 8.18], [0.46, 6.85, 8.18], [4.13, 6.82, 9.56], [6.7, 3.06, 9.56], [0.83, 0.99, 10.19], [2.78, 4.75, 10.18], [6.38, 6.52, 10.52], [4.44, 2.76, 10.52], [3.08, 0.78, 11.15], [0.54, 4.55, 11.15], [4.14, 4.53, 12.39], [6.68, 0.76, 12.39], [0.84, 2.76, 12.95], [2.77, 6.53, 12.95], [6.38, 4.77, 13.39], [4.44, 1.0, 13.39], [3.07, 3.0, 13.94], [0.53, 6.77, 13.94], [4.14, 6.77, 15.22], [6.68, 3.0, 15.22], [0.84, 1.0, 15.78], [2.77, 4.77, 15.78], [6.38, 6.53, 16.22], [4.44, 2.76, 16.22], [3.07, 0.76, 16.78], [0.53, 4.53, 16.78], [4.14, 4.53, 18.05], [6.68, 0.76, 18.05], [0.84, 2.76, 18.61], [2.77, 6.53, 18.61], [6.38, 4.77, 19.05], [4.44, 1.0, 19.05], [3.07, 3.0, 19.61], [0.53, 6.77, 19.61], [4.14, 6.77, 20.88], [6.68, 3.0, 20.88], [0.84, 1.0, 21.44], [2.77, 4.77, 21.44], [6.38, 6.53, 21.88], [4.44, 2.76, 21.88], [3.07, 0.76, 22.44], [0.53, 4.53, 22.44], [4.13, 4.56, 23.66], [6.69, 0.75, 23.69], [0.82, 2.76, 24.29], [2.74, 6.52, 24.33], [6.36, 4.77, 24.68], [4.44, 0.96, 24.65], [3.08, 3.05, 25.22], [0.48, 6.77, 25.3], [4.08, 6.82, 26.66], [6.75, 3.09, 26.59], [0.95, 1.1, 26.96], [2.49, 4.91, 26.9], [6.27, 6.18, 27.58], [4.54, 2.38, 27.18], [3.01, 0.88, 28.17], [0.57, 4.46, 28.31], [0.62, 7.34, 49.5], [3.33, 1.15, 49.13], [3.23, 6.19, 48.43], [5.55, 0.04, 47.9], [1.98, 0.14, 48.12], [0.76, 1.65, 47.64], [3.02, 3.5, 47.36], [5.61, 4.94, 47.09], [0.79, 6.49, 47.01], [3.12, 0.53, 46.52], [5.54, 2.37, 46.47], [0.78, 3.84, 45.89], [4.34, 3.88, 45.98], [3.21, 5.42, 45.48], [5.56, 7.21, 45.27], [0.75, 1.21, 44.87], [3.19, 2.78, 44.8], [5.61, 4.23, 44.5], [0.77, 6.12, 44.18], [3.16, 0.11, 43.82], [6.78, 0.09, 43.76], [5.55, 1.59, 43.39], [0.75, 3.45, 43.18], [3.2, 4.94, 42.77], [5.55, 6.54, 42.68], [0.79, 0.51, 42.27], [3.2, 2.36, 42.06], [5.58, 3.86, 41.67], [1.97, 3.86, 41.67], [0.74, 5.35, 41.28], [3.15, 7.22, 41.07], [5.61, 1.18, 40.66], [0.74, 2.77, 40.57], [3.19, 4.27, 40.16], [5.6, 6.13, 39.95], [0.77, 0.1, 39.56], [4.37, 0.09, 39.56], [3.14, 1.59, 39.17], [5.56, 3.45, 38.96], [0.8, 4.94, 38.55], [3.14, 6.54, 38.46], [5.6, 0.51, 38.05], [0.79, 2.36, 37.84], [3.17, 3.86, 37.45], [6.78, 3.86, 37.45], [5.55, 5.35, 37.06], [0.75, 7.22, 36.85], [3.2, 1.18, 36.44], [5.55, 2.77, 36.35], [0.79, 4.27, 35.95], [3.19, 6.08, 35.71], [5.59, 0.08, 35.39], [1.99, 0.07, 35.38], [0.8, 1.55, 34.83], [3.15, 3.48, 34.62], [5.55, 4.97, 34.27], [0.86, 6.51, 34.16], [3.25, 0.51, 33.91], [5.58, 2.29, 33.61], [0.74, 3.87, 33.29], [4.41, 3.81, 33.14], [3.17, 5.3, 32.63], [5.71, 7.24, 32.54], [0.68, 1.39, 31.48], [3.1, 2.74, 32.08], [5.73, 4.19, 31.75], [0.75, 6.28, 31.06], [3.1, 0.11, 31.39], [6.55, 0.11, 30.8], [5.24, 1.55, 30.62], [5.17, 6.44, 30.02], [7.05, 0.35, 28.85]], "relaxed_positions_A": [[4.18, 4.56, 6.5], [6.65, 0.8, 6.51], [0.92, 2.31, 7.6], [2.69, 6.08, 7.6], [6.12, 4.93, 7.91], [4.72, 1.16, 7.92], [3.15, 3.08, 8.18], [0.46, 6.85, 8.18], [4.13, 6.82, 9.56], [6.7, 3.06, 9.56], [0.83, 0.99, 10.19], [2.78, 4.75, 10.18], [6.38, 6.52, 10.52], [4.44, 2.76, 10.52], [3.08, 0.78, 11.15], [0.54, 4.55, 11.15], [4.14, 4.53, 12.39], [6.68, 0.76, 12.39], [0.84, 2.76, 12.95], [2.77, 6.53, 12.95], [6.38, 4.77, 13.39], [4.44, 1.0, 13.39], [3.07, 3.0, 13.94], [0.53, 6.77, 13.94], [4.14, 6.77, 15.22], [6.68, 3.0, 15.22], [0.84, 1.0, 15.78], [2.77, 4.77, 15.78], [6.38, 6.53, 16.22], [4.44, 2.76, 16.22], [3.07, 0.76, 16.78], [0.53, 4.53, 16.78], [4.14, 4.53, 18.05], [6.68, 0.76, 18.05], [0.84, 2.76, 18.61], [2.77, 6.53, 18.61], [6.38, 4.77, 19.05], [4.44, 1.0, 19.05], [3.07, 3.0, 19.61], [0.53, 6.77, 19.61], [4.14, 6.77, 20.88], [6.68, 3.0, 20.88], [0.84, 1.0, 21.44], [2.77, 4.77, 21.44], [6.38, 6.53, 21.88], [4.44, 2.76, 21.88], [3.07, 0.76, 22.44], [0.53, 4.53, 22.44], [4.15, 4.57, 23.67], [6.69, 0.76, 23.7], [0.82, 2.76, 24.27], [2.78, 6.53, 24.32], [6.38, 4.74, 24.7], [4.44, 0.96, 24.69], [3.08, 3.06, 25.22], [0.51, 6.77, 25.28], [4.1, 6.83, 26.67], [6.76, 3.08, 26.63], [1.01, 1.12, 26.87], [2.5, 4.91, 26.91], [6.36, 6.25, 27.47], [4.51, 2.47, 27.2], [3.02, 0.91, 28.15], [0.57, 4.51, 28.32], [0.26, 7.2, 49.4], [2.97, 1.01, 49.03], [2.87, 6.05, 48.34], [5.19, -0.1, 47.8], [1.62, 0.0, 48.02], [0.4, 1.51, 47.54], [2.66, 3.36, 47.26], [5.25, 4.8, 46.99], [0.43, 6.35, 46.92], [2.76, 0.39, 46.42], [5.18, 2.23, 46.37], [0.42, 3.7, 45.8], [3.98, 3.74, 45.88], [2.85, 5.28, 45.38], [5.2, 7.07, 45.18], [0.39, 1.07, 44.77], [2.83, 2.63, 44.7], [5.25, 4.08, 44.4], [0.41, 5.98, 44.08], [2.8, -0.03, 43.72], [6.42, -0.05, 43.67], [5.19, 1.45, 43.29], [0.39, 3.31, 43.08], [2.84, 4.8, 42.67], [5.19, 6.4, 42.58], [0.43, 0.36, 42.17], [2.84, 2.22, 41.96], [5.22, 3.72, 41.57], [1.61, 3.72, 41.57], [0.38, 5.21, 41.18], [2.79, 7.07, 40.97], [5.25, 1.03, 40.56], [0.38, 2.63, 40.47], [2.83, 4.13, 40.07], [5.24, 5.98, 39.85], [0.41, -0.05, 39.46], [4.02, -0.05, 39.46], [2.79, 1.45, 39.07], [5.2, 3.31, 38.86], [0.44, 4.8, 38.46], [2.78, 6.4, 38.36], [5.24, 0.36, 37.96], [0.43, 2.22, 37.74], [2.81, 3.72, 37.36], [6.42, 3.72, 37.36], [5.19, 5.21, 36.96], [0.39, 7.07, 36.75], [2.84, 1.03, 36.35], [5.19, 2.63, 36.25], [0.43, 4.13, 35.85], [2.82, 5.95, 35.64], [5.23, -0.09, 35.24], [1.62, -0.06, 35.28], [0.42, 1.43, 34.79], [2.78, 3.31, 34.59], [5.18, 4.76, 34.23], [0.46, 6.36, 34.13], [2.87, 0.35, 33.8], [5.2, 2.12, 33.58], [0.37, 3.72, 33.1], [4.02, 3.62, 33.09], [2.79, 5.12, 32.61], [5.27, 7.0, 32.59], [0.32, 1.15, 31.76], [2.72, 2.55, 32.04], [5.31, 4.03, 31.69], [0.35, 6.03, 31.29], [2.71, -0.11, 31.25], [6.21, -0.09, 30.9], [4.92, 1.38, 30.78], [4.87, 6.29, 30.06], [7.03, 0.25, 29.13]], "largest_force_eV_per_A": 0.073}, "notes_on_the_results": {"warnings": ["BaSnF₆'s bare levels, and so the dipole, are those of its partly filled plane, and may be far from a real surface's. So may the line-up, where the crystals hardly bond.", "The comparison with measurements had no search of the whole zone, and took every spin–orbit shift from r²SCAN, so it doesn't test how the edges of ZnAs are found here."]}, "run_times": ["structure search with the learned potential PET-MAD and D3 (136 atoms): 489 s on 16 vCPUs (AMD EPYC).", "r²SCAN+rVV10 potentials and edges of a bulk crystal in our DFT code, 2 runs (8 to 16 atoms): 6 to 7 s each on 16 vCPUs (AMD EPYC).", "HSE06 band edges of a bulk crystal in our DFT code, 2 runs (8 to 16 atoms): 8 to 13 s each on 16 vCPUs (AMD EPYC).", "r²SCAN+rVV10 relaxation of a slab in our DFT code, 3 runs (64 to 136 atoms): 47 to 1,273 s each on 16 vCPUs (Intel Xeon).", "r²SCAN+rVV10 single point of a slab in our DFT code, 3 runs (64 to 136 atoms): 142 to 296 s each on 16 vCPUs (Intel Xeon).", "HSE06 band edges of ZnAs, at listed points and over the zone, in our DFT code (16 atoms): 15 s on 16 vCPUs (AMD EPYC).", "HSE06 band edges of BaSnF₆, at listed points and over the zone, in our DFT code (8 atoms): 15 s on 16 vCPUs (AMD EPYC)."]}